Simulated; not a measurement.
{"series": "Sb clusters on bare TiC(100)", "what_changes": "the number of atoms", "about": "These values are gathered from the members' own records, and the series may have further members that aren't given here. A pair of members is compared in the methods that have both. The methods disagree on it if two put it in opposite orders, each by more than any stated margin, and it's otherwise too close to tell if one is within that margin. Signs are counted likewise. A percentage is null where the mean size is within the margin. Agreement between methods doesn't show that they're right.", "quantities": [{"quantity": "binding of the last atom, against a lone adatom, in eV", "methods_and_checks": ["Slab DFT in our DFT code, on the lowest flat and heaped clusters that a search with learned potentials and DFT found. Each semilocal method relaxed those, and any hybrid's or VASP's values are single points. A positive binding is a gain. One that breaks or much stretches a bond of the slab counts as reacted, and is used only where no other was found, or where most clusters react. A cluster is heaped if an atom sits on top of others, or stands over 1.2 Å above one and clearly further from the slab, so an upright one counts. Any other is called flat, and can be tilted, puckered or even three-dimensional. Either may be a saddle. This method missed our own marks against measurements. In r²SCAN+rVV10, dimers' binding on metals had a median error of 47% (0.09 eV; always guessing the measured median gives 34%), too strong in 6 of 14, with the right sign in 10 of 11 changes over 0.1 eV. Lone atoms' binding, nearly all on metals, had a median error of 26% (0.53 eV; always guessing the measured median gives 15%), too strong in 21 of 26, with the right sign in 48 of 62 changes over 0.1 eV. Whether the flat cluster of six is the lower gave the observed wetting in 50 of 59 pairs, and wrongly said 'wets' in 9 and 'does not wet' in 0, while guessing that metals alone are wetted gets 50. No nitride, silica or passivated face was among these. The search can miss a form's lowest cluster, and the slab, its mesh or a sheet's cell can be too small. A search of twice the effort from another seed, on 25 random pairs whose surface mostly stays intact, ended over 0.1 eV lower for 8 of 129 structures and as much higher for 1 (by at most 1.2 eV, or 11% of that one's binding against free atoms). It found 6 forms that the first hadn't, and missed 3. With a denser mesh (and a metal one layer thicker) or a wider sheet, the binding per atom of 12 clusters of four against free atoms moved by at most 0.09 eV (2%). Heaped less flat moved by at most 0.11 eV (10% of its mean size), but for one case whose new search missed the lowest heap, by 2.0 eV."], "members": [{"member": "2 atoms", "r²SCAN+rVV10": 1.11, "RPBE": 1.01, "PBEsol": 1.03}, {"member": "3 atoms", "r²SCAN+rVV10": 0.49, "RPBE": 0.45, "PBEsol": 0.48}, {"member": "4 atoms", "r²SCAN+rVV10": 0.74, "RPBE": 0.69, "PBEsol": 0.77}, {"member": "5 atoms", "r²SCAN+rVV10": 0.34, "RPBE": 0.32, "PBEsol": 0.37}, {"member": "6 atoms", "note": "Its own record lists doubts.", "r²SCAN+rVV10": 0.43, "RPBE": 0.4, "PBEsol": 0.49}], "agreement": {"margin": 0.05, "all methods": {"on_each_member's_sign": {"agree": 5, "disagree": 0}, "on_each_pair's_order": {"agree": 9, "disagree": 0, "too_close_to_tell": 1}}, "RPBE against r²SCAN+rVV10": {"on_each_member's_sign": {"agree": 5, "disagree": 0}, "on_each_pair's_order": {"agree": 9, "disagree": 0, "too_close_to_tell": 1}, "mean_difference": -0.048, "mean_absolute_difference_as_percent_of_the_mean_size": 7.7, "mean_absolute_difference_in_changes_between_members_as_percent_of_their_mean_size": 9.7}, "PBEsol against r²SCAN+rVV10": {"on_each_member's_sign": {"agree": 5, "disagree": 0}, "on_each_pair's_order": {"agree": 9, "disagree": 0, "too_close_to_tell": 1}, "mean_difference": 0.006, "mean_absolute_difference_as_percent_of_the_mean_size": 6.8, "mean_absolute_difference_in_changes_between_members_as_percent_of_their_mean_size": 17.3}}}, {"quantity": "heaped less flat, for the whole cluster (positive if flat is lower), in eV", "methods_and_checks": ["Slab DFT in our DFT code, on the lowest flat and heaped clusters that a search with learned potentials and DFT found. Each semilocal method relaxed those, and any hybrid's or VASP's values are single points. A positive binding is a gain. One that breaks or much stretches a bond of the slab counts as reacted, and is used only where no other was found, or where most clusters react. A cluster is heaped if an atom sits on top of others, or stands over 1.2 Å above one and clearly further from the slab, so an upright one counts. Any other is called flat, and can be tilted, puckered or even three-dimensional. Either may be a saddle. This method missed our own marks against measurements. In r²SCAN+rVV10, dimers' binding on metals had a median error of 47% (0.09 eV; always guessing the measured median gives 34%), too strong in 6 of 14, with the right sign in 10 of 11 changes over 0.1 eV. Lone atoms' binding, nearly all on metals, had a median error of 26% (0.53 eV; always guessing the measured median gives 15%), too strong in 21 of 26, with the right sign in 48 of 62 changes over 0.1 eV. Whether the flat cluster of six is the lower gave the observed wetting in 50 of 59 pairs, and wrongly said 'wets' in 9 and 'does not wet' in 0, while guessing that metals alone are wetted gets 50. No nitride, silica or passivated face was among these. The search can miss a form's lowest cluster, and the slab, its mesh or a sheet's cell can be too small. A search of twice the effort from another seed, on 25 random pairs whose surface mostly stays intact, ended over 0.1 eV lower for 8 of 129 structures and as much higher for 1 (by at most 1.2 eV, or 11% of that one's binding against free atoms). It found 6 forms that the first hadn't, and missed 3. With a denser mesh (and a metal one layer thicker) or a wider sheet, the binding per atom of 12 clusters of four against free atoms moved by at most 0.09 eV (2%). Heaped less flat moved by at most 0.11 eV (10% of its mean size), but for one case whose new search missed the lowest heap, by 2.0 eV."], "members": [{"member": "3 atoms", "r²SCAN+rVV10": 1.42, "RPBE": 1.1, "PBEsol": 1.49}, {"member": "4 atoms", "r²SCAN+rVV10": 1.38, "RPBE": 1.06, "PBEsol": 1.39}, {"member": "5 atoms", "r²SCAN+rVV10": 1.21, "RPBE": 0.91, "PBEsol": 1.18}, {"member": "6 atoms", "note": "Its own record lists doubts.", "r²SCAN+rVV10": 1.04, "RPBE": 0.8, "PBEsol": 1.12}], "agreement": {"margin": 0.05, "all methods": {"on_each_member's_sign": {"agree": 4, "disagree": 0}, "on_each_pair's_order": {"agree": 5, "disagree": 0, "too_close_to_tell": 1}}, "RPBE against r²SCAN+rVV10": {"on_each_member's_sign": {"agree": 4, "disagree": 0}, "on_each_pair's_order": {"agree": 5, "disagree": 0, "too_close_to_tell": 1}, "mean_difference": -0.295, "mean_absolute_difference_as_percent_of_the_mean_size": 23.4, "mean_absolute_difference_in_changes_between_members_as_percent_of_their_mean_size": 19.8}, "PBEsol against r²SCAN+rVV10": {"on_each_member's_sign": {"agree": 4, "disagree": 0}, "on_each_pair's_order": {"agree": 5, "disagree": 0, "too_close_to_tell": 1}, "mean_difference": 0.0325, "mean_absolute_difference_as_percent_of_the_mean_size": 3.8, "mean_absolute_difference_in_changes_between_members_as_percent_of_their_mean_size": 29.8}}}]}